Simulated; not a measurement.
{"series": "Single impacts of Ar at 25 eV on amorphous Al₂O₃, along the normal, aimed at a point 0.1 Å from the highest atom", "what_changes": "the surface's ending or coverage, and with it the atoms at the aim", "about": "These values are gathered from the members' own records, and the series may have further members that aren't given here. A pair of members is compared in the methods that have both. The methods disagree on it if two put it in opposite orders, each by more than any stated margin, and it's otherwise too close to tell if one is within that margin. Signs are counted likewise. A percentage is null where the mean size is within the margin. Agreement between methods doesn't show that they're right.", "quantities": [{"quantity": "the share of its energy that the projectile takes away, in %", "methods_and_checks": ["Each value is from one trajectory of a neutral atom into a slab at rest, by Born–Oppenheimer dynamics in VASP in the functional that is named. It hasn't been checked against measurements. The periodic cells are small, which can change what leaves and the damage. Such cells were tested against much larger ones with Ar, on a learned potential. Where either cell lost an atom off its top, both lost as many in about 70%. The counts of broken bonds differed by 28% of their mean. Bonds are judged by distance."], "members": [{"member": "a rearranged form of amorphous Al₂O₃ with F", "note": "In r²SCAN: The Ar is reflected, and keeps 1.26 eV (5.0% of its energy). Nothing else leaves within 325 fs. Once relaxed, atoms of the slab that have moved by over 1 Å: 1 Al and 1 F (the deepest began level with the host's top). The furthest move is 3.22 Å. Bonds between its remaining atoms that are broken: 2 Al–F. New ones: 2 Al–F and 1 Al–O (1.76 to 1.98 Å).", "r²SCAN": 5.0}, {"member": "bare amorphous Al₂O₃", "note": "In r²SCAN: The Ar is reflected, and keeps 0.64 eV (2.6% of its energy). Nothing else leaves within 372 fs. Once relaxed, atoms of the slab that have moved by over 1 Å: 1 Al and 3 O (the deepest began 2.6 Å beneath the host's top), of which 2 took a like atom's place. The furthest move is 2.60 Å. Bonds between its remaining atoms that are broken: 4 Al–O. New ones: 9 Al–O (1.77 to 2.20 Å). Its own record lists a doubt.", "r²SCAN": 2.6}]}, {"quantity": "the projectile's greatest depth beneath the top layer of Al atoms, in Å", "methods_and_checks": ["Each value is from one trajectory of a neutral atom into a slab at rest, by Born–Oppenheimer dynamics in VASP in the functional that is named. It hasn't been checked against measurements. That layer's height is the one above which the slab at rest has about one such atom per 30 Å²."], "members": [{"member": "a rearranged form of amorphous Al₂O₃ with F", "note": "Its highest Al, which is bonded to 3 O and 1 F, lies 0.9 Å above that layer, and its highest atom of any kind 2.3 Å.", "r²SCAN": -1.28}, {"member": "bare amorphous Al₂O₃", "note": "Its highest Al, which is bonded to 3 O, lies 0.8 Å above that layer, and its highest atom of any kind 1.3 Å. Its own record lists a doubt.", "r²SCAN": -1.24}]}, {"quantity": "the greatest kinetic energy of any of the slab's atoms, in eV", "methods_and_checks": ["Each value is from one trajectory of a neutral atom into a slab at rest, by Born–Oppenheimer dynamics in VASP in the functional that is named. It hasn't been checked against measurements."], "members": [{"member": "a rearranged form of amorphous Al₂O₃ with F", "r²SCAN": 15.52}, {"member": "bare amorphous Al₂O₃", "note": "Its own record lists a doubt.", "r²SCAN": 13.08}]}, {"quantity": "the potential energy at the step with the greatest force on the projectile, in eV", "methods_and_checks": ["Single points in VASP on structures from one r²SCAN trajectory for each member, counted from the slab at rest and the projectile far away. All the methods share those structures, and what an impact leaves is partly chance, so their agreement doesn't make a jump between members a trend. No such energy has been checked against a measurement."], "members": [{"member": "a rearranged form of amorphous Al₂O₃ with F", "r²SCAN": 10.06, "r²SCAN+rVV10": 9.98, "PBEsol": 9.56, "RPBE": 10.33}, {"member": "bare amorphous Al₂O₃", "note": "Its own record lists a doubt.", "r²SCAN": 9.14, "r²SCAN+rVV10": 9.02, "PBEsol": 8.58, "RPBE": 9.46}], "agreement": {"margin": 0.2, "all methods": {"on_each_member's_sign": {"agree": 2, "disagree": 0}, "on_each_pair's_order": {"agree": 1, "disagree": 0}}, "r²SCAN+rVV10 against r²SCAN": {"on_each_member's_sign": {"agree": 2, "disagree": 0}, "on_each_pair's_order": {"agree": 1, "disagree": 0}, "mean_difference": -0.1, "mean_absolute_difference_as_percent_of_the_mean_size": 1.0, "mean_absolute_difference_in_changes_between_members_as_percent_of_their_mean_size": 4.3}, "PBEsol against r²SCAN": {"on_each_member's_sign": {"agree": 2, "disagree": 0}, "on_each_pair's_order": {"agree": 1, "disagree": 0}, "mean_difference": -0.53, "mean_absolute_difference_as_percent_of_the_mean_size": 5.5, "mean_absolute_difference_in_changes_between_members_as_percent_of_their_mean_size": 6.5}, "RPBE against r²SCAN": {"on_each_member's_sign": {"agree": 2, "disagree": 0}, "on_each_pair's_order": {"agree": 1, "disagree": 0}, "mean_difference": 0.295, "mean_absolute_difference_as_percent_of_the_mean_size": 3.1, "mean_absolute_difference_in_changes_between_members_as_percent_of_their_mean_size": 5.4}}}, {"quantity": "the lasting energy of the relaxed slab and of all that left it, in eV", "methods_and_checks": ["Single points in VASP on structures from one r²SCAN trajectory for each member, counted from the slab at rest and the projectile far away. All the methods share those structures, and what an impact leaves is partly chance, so their agreement doesn't make a jump between members a trend. No such energy has been checked against a measurement. The periodic cells are small, which can change what leaves and the damage. Such cells were tested against much larger ones with Ar, on a learned potential. Where either cell lost an atom off its top, both lost as many in about 70%. The counts of broken bonds differed by 28% of their mean. Bonds are judged by distance."], "members": [{"member": "a rearranged form of amorphous Al₂O₃ with F", "r²SCAN": 1.61, "r²SCAN+rVV10": 1.59, "PBEsol": 1.41, "RPBE": 1.48}, {"member": "bare amorphous Al₂O₃", "note": "Its own record lists a doubt.", "r²SCAN": 0.69, "r²SCAN+rVV10": 0.62, "PBEsol": 0.34, "RPBE": 0.8}], "agreement": {"margin": 0.3, "all methods": {"on_each_member's_sign": {"agree": 2, "disagree": 0}, "on_each_pair's_order": {"agree": 1, "disagree": 0}}, "r²SCAN+rVV10 against r²SCAN": {"on_each_member's_sign": {"agree": 2, "disagree": 0}, "on_each_pair's_order": {"agree": 1, "disagree": 0}, "mean_difference": -0.045, "mean_absolute_difference_as_percent_of_the_mean_size": 3.9, "mean_absolute_difference_in_changes_between_members_as_percent_of_their_mean_size": 5.4}, "PBEsol against r²SCAN": {"on_each_member's_sign": {"agree": 2, "disagree": 0}, "on_each_pair's_order": {"agree": 1, "disagree": 0}, "mean_difference": -0.275, "mean_absolute_difference_as_percent_of_the_mean_size": 23.9, "mean_absolute_difference_in_changes_between_members_as_percent_of_their_mean_size": 16.3}, "RPBE against r²SCAN": {"on_each_member's_sign": {"agree": 2, "disagree": 0}, "on_each_pair's_order": {"agree": 1, "disagree": 0}, "mean_difference": -0.01, "mean_absolute_difference_as_percent_of_the_mean_size": 10.4, "mean_absolute_difference_in_changes_between_members_as_percent_of_their_mean_size": 26.1}}}]}